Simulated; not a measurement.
{"property": "binding of a point defect to a dislocation", "host": "Al", "host_structure": "fcc", "dislocation": "1/2⟨110⟩ edge dislocation", "burgers_vector": "1/2⟨110⟩, 2.84 Å long", "line": "⟨112⟩", "glide_plane": "{111}", "defect": "Zr in place of Al", "series": ["Substitutes for Al, and its vacancy, at the 1/2⟨110⟩ edge dislocation in Al, by defect", "Zr in place of Al at the dislocations of Al, by dislocation", "Substitutional Zr at the 1/2⟨110⟩ edge dislocation in fcc elements, by host"], "definition": "The defect's energy in the perfect crystal less that at its best place found at the core, each over the same cell without it, so that a positive value means attraction. The defect is defined by the atoms added and removed, and may take any shape.", "cell": "A periodic cell of 744 atoms, 9.8 Å long along the line, has two straight dislocations of opposite sign. Each lies 25 Å from the nearest other, and the cell was strained to cancel its mean normal stresses across the line, which leaves shear stresses of up to 0.4 GPa. Like dislocations repeat every 44 Å on a glide plane, which makes a split or spread core narrower than a lone one. One dislocation takes the defect.", "method": "Plane-wave PAW DFT in our DFT code, at 0 K, with no vibrations or spin–orbit coupling. Every run has a cutoff of 330 eV (the middle of its fade, and below the program's default for many elements) and Gaussian smearing of 0.25 eV. PBEsol relaxed the structures, at its own lattice. The values in r²SCAN and RPBE are single points on those, scaled to each one's own volume. Each supercell's energy follows our DFT code's search for lower electronic states, magnetic ones included. The reference is a perfect supercell of 288 atoms with the same length along the line. Forces are under 0.02 eV/Å, with the atoms over 11 Å across the line from the defect held, on a 1×1×2 k-mesh that is shifted by a quarter step. Half-shifted meshes of 2×2×7 and 3×3×7 in the two cells, run from the same moments with no new search, change PBEsol's binding by -0.03 eV, which is added to each method's value. They also decide between places within 0.08 eV.", "search": "At the core the learned potential PET-MAD made 45 relaxations, from unlike sites and from random leaps. DFT relaxed 6 structures: the lowest of those and some sites picked for their strain or bonding. The perfect crystal was searched likewise, with 1 in DFT.", "known_errors": "This kind of calculation narrowly missed its check against measurements. r²SCAN gave 9 of 13 bindings within a factor of 1.5 (median error 18%), while H in Al, N in Fe, O in Ta and Ag in Al were 36 to 70% too weak. Differences between like cases had 13 of 16 signs right, but a median error of 53%, where 50% was allowed. That covers only the hosts Al, Fe, Ni, Cu, Ag, Ta and W. In a test with embedded-atom potentials, this cell bound a vacancy 16% more strongly in Al and 26% more strongly in Cu than a cell over twice as wide. In 5 DFT repeats, a line at least half as long again changed the binding by 0.015 eV (3%) on average. In 11 random cases, a search twice as wide and from another seed changed none by over 0.03 eV (3%). On nine bindings in Al, Cu, Mo and W, eight of them in smaller cells, r²SCAN in VASP differed by 0.012 eV (2%) on average, and by at most 0.035 eV (9%). On 27 in Al, Nb and Ta it differed by 0.029 eV (4%) on average, and most for Fe, whose moments differed too: by 0.12 eV (14%) in Ta, and by 0.23 eV in Nb, where our DFT code found no binding. In 58 tests of r²SCAN, PBEsol and RPBE on small cells, these settings gave forces within 0.5% of those at 600 eV with the default cores.", "binding_energy_eV": {"PBEsol": 0.22, "r²SCAN": 0.4, "RPBE": 0.22}, "agreement": "All find attraction. They span 0.18 eV, or 64% of their mean size.", "by_place": {"about": "PBEsol's binding at each unlike place that it relaxed, on the relaxations' mesh, plus the finer meshes' change of the best place's binding. So the other rows can be 0.1 eV off.", "columns": ["x from the core's middle (Å)", "y", "the clean site's volume (% over the crystal's)", "nearest atoms", "binding (eV)"], "rows": [[-2.5, 1.3, 8.0, "13 Al at 2.80–3.27 Å", 0.22], [2.3, 1.3, 7.9, "13 Al at 2.80–3.28 Å", 0.24], [0.6, 3.5, 5.2, "13 Al at 2.86–3.54 Å", 0.23], [3.4, -12.7, 0.0, "12 Al at 2.86–2.88 Å", 0.0, "between the dislocations"], [4.6, -0.8, -1.9, "13 Al at 2.76–3.34 Å", -0.1], [3.3, -3.3, -2.4, "12 Al at 2.78–2.91 Å", -0.17]]}, "structures_in_PBEsol": {"about": "Of the main states. Atoms are given in Å from the guest, with z along the line, and at the core y normal to {111}. The crystal's nearest neighbours are 2.84 Å apart. A Löwdin charge depends on its basis, and suits only a comparison of the two places.", "clean_core": {"atoms_unlike_the_crystal's_by_common_neighbour_analysis_in_4.92_ang_of_line": {"hcp": 7, "other": 8}}, "at_the_core": {"ang_from_the_core's_middle": 2.8, "side": "away from the extra half-plane (stretched)", "clean_site's_Voronoi_volume_percent_over_the_crystal's": 8.0, "nearest_atoms": "13 Al at 2.80–3.27 Å", "ang_off_its_site": 0.12, "host_atoms_that_moved_over_0.3_bonds": 0, "Lowdin_charge_e": 0.19, "moment_added_to_the_cell_muB": 0.0, "atoms": ["Zr 0.00 0.00 0.00", "Al 0.46 -2.40 -1.36", "Al -0.96 -2.35 1.32", "Al -1.43 2.42 0.68", "Al -1.57 0.12 2.43", "Al 1.58 0.08 -2.45", "Al 0.08 2.35 -1.75", "Al 1.59 2.36 0.71", "Al 1.56 0.10 2.55", "Al -1.54 0.16 -2.57", "Al 1.70 -2.25 1.11", "Al -3.05 0.23 -0.11", "Al 3.07 0.10 0.03", "Al -2.18 -2.16 -1.12", "Al 0.07 2.36 3.17", "Al 3.12 -2.29 -1.36"]}, "in_the_perfect_crystal": {"nearest_atoms": "12 Al at 2.87 Å", "ang_off_its_site": 0.0, "host_atoms_that_moved_over_0.3_bonds": 0, "Lowdin_charge_e": 0.08, "moment_added_to_the_cell_muB": 0.0, "atoms": ["Zr 0.00 0.00 0.00", "Al 1.44 0.00 2.48", "Al -1.43 -2.34 -0.84", "Al 1.43 2.34 0.84", "Al -1.44 0.00 -2.48", "Al 0.00 -2.35 1.65", "Al 0.00 2.35 -1.65", "Al 2.87 0.00 0.01", "Al -2.87 0.00 -0.01", "Al 1.43 -2.34 -0.84", "Al -1.43 2.35 0.84", "Al 1.44 0.00 -2.49", "Al -1.44 0.00 2.49", "Al 2.86 -2.33 1.65", "Al -2.86 2.33 -1.65", "Al 2.86 2.34 -1.64", "Al -2.86 -2.34 1.64", "Al 0.00 2.33 3.31", "Al 0.00 -2.33 -3.32"]}}, "run_times": ["PBEsol relaxation of the host alone in the dipole's cell, with a search for lower electronic states, in our DFT code (744 atoms): 41 s on one H100.", "a search of a defect's sites and shapes, with the learned potential PET-MAD, 2 runs (288 to 744 atoms): 106 to 140 s each on 16 vCPUs (AMD EPYC).", "PBEsol relaxation of the defect in the dipole's cell, with a search for lower electronic states, in our DFT code, 6 runs (744 atoms): 49 to 53 s each on one H100.", "PBEsol single point of the host alone in the dipole's cell, on a finer mesh, in our DFT code (744 atoms): 31 s on one H100.", "PBEsol single point of the defect in the dipole's cell, on a finer mesh, in our DFT code, 3 runs (744 atoms): 36 s each on one H100.", "r²SCAN single point of the defect in the dipole's cell, with a search for lower electronic states, in our DFT code (744 atoms): 64 s on one H100.", "r²SCAN single point of the host alone in the dipole's cell, with a search for lower electronic states, in our DFT code (744 atoms): 47 s on one H100.", "RPBE single point of the defect in the dipole's cell, with a search for lower electronic states, in our DFT code (744 atoms): 43 s on one H100.", "RPBE single point of the host alone in the dipole's cell, with a search for lower electronic states, in our DFT code (744 atoms): 30 s on one H200.", "PBEsol relaxation of the host alone in the perfect supercell, with a search for lower electronic states, in our DFT code (288 atoms): 209 s on 8 vCPUs (AMD EPYC).", "PBEsol relaxation of the defect in the perfect supercell, with a search for lower electronic states, in our DFT code (288 atoms): 299 s on 8 vCPUs (AMD EPYC).", "PBEsol single point of the host alone in the perfect supercell, on a finer mesh, in our DFT code (288 atoms): 161 s on 32 vCPUs (AMD EPYC).", "PBEsol single point of the defect in the perfect supercell, on a finer mesh, in our DFT code (288 atoms): 573 s on 32 vCPUs (Intel Xeon).", "r²SCAN single point of the defect in the perfect supercell, with a search for lower electronic states, in our DFT code (288 atoms): 2,022 s on 8 vCPUs (Intel Xeon).", "r²SCAN single point of the host alone in the perfect supercell, with a search for lower electronic states, in our DFT code (288 atoms): 309 s on 8 vCPUs (AMD EPYC).", "RPBE single point of the defect in the perfect supercell, with a search for lower electronic states, in our DFT code (288 atoms): 239 s on 8 vCPUs (AMD EPYC).", "RPBE single point of the host alone in the perfect supercell, with a search for lower electronic states, in our DFT code (288 atoms): 231 s on 8 vCPUs (AMD EPYC)."]}